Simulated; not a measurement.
{"formula": "Zr5NbMn6", "space_group": "Immm", "property": "Bader charges", "method": {"name": "r²SCAN, with Bader's analysis of the density", "program": "our DFT code", "known_error": "In our tests on over 100 crystals, our DFT code's and VASP's mean charges of an element differed by 0.01 e in the median, and by about 0.3 e at most, in perchlorates, where our DFT code's match a calculation with all the electrons."}, "notes": ["Sites are numbered by element in the order of the structure's list, and are given only where an element's atoms differ by 0.05 e or more.", "A Bader charge is not an oxidation state: in a salt it's usually smaller, and in an alloy it also counts how the atoms share the space.", "Our own script averages the atoms' charges, and gives any maximum of the density on a bond between two like atoms of a non-metal or metalloid to those atoms.", "Electrons between the atoms, as in an electride, count as an atom's unless the density has a maximum there.", "The remaining notes are on the crystal's structure and ground state.", "r²SCAN can give a metal moments that are too large, or that the real one lacks, and can choose the wrong order.", "r²SCAN's large moments on Mn made several metals' volumes over 5% too large in our tests."], "values": {"mean_charges_e": {"Zr": 0.94, "Nb": 0.1, "Mn": -0.8}, "charges_of_unlike_sites_e": {"Mn1": -0.63, "Mn2": -0.89}, "mean_basin_volumes_Å3": {"Zr": 17.5, "Nb": 18.1, "Mn": 19.4}}, "structure": {"cell": {"a": 4.634, "b": 6.955, "c": 13.78}, "sites": [["Zr", "2a", 0, 0, 0], ["Zr", "4i", 0, 0, 0.3109], ["Zr", "4j", 0.5, 0, 0.1565], ["Nb", "2d", 0.5, 0, 0.5], ["Mn", "4h", 0, 0.2113, 0.5], ["Mn", "8l", 0, 0.2836, 0.1524]], "relaxed_in": "r²SCAN", "starting_structure": "a guess, made by putting other elements into a known structure and scaling its cell"}, "ground_state": {"method": "r²SCAN", "program": "our DFT code", "energy_above_hull_meV_per_atom": 108, "magnetic_order": "ferrimagnetic"}, "run_times": {"this_property": ["Our DFT code, r²SCAN single point with Bader charges (12 atoms, 432 k-points, spin-polarised): 42 s on 16 vCPUs (AMD EPYC)."]}}